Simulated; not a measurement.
{"series": "Core-level shifts of O in bulk hexagonal BN", "what_changes": "its site, its partner and the charge", "about": "These values are gathered from the members' own records, and the series may have further members that aren't given here. A pair of members is compared in the methods that have both. The methods disagree on it if two put it in opposite orders, each by more than any stated margin, and it's otherwise too close to tell if one is within that margin. Signs are counted likewise. A percentage is null where the mean size is within the margin. Agreement between methods doesn't show that they're right.", "quantities": [{"quantity": "its O 1s shift, against the line of O_N(+1) in the same crystal, in eV", "methods_and_checks": ["Each is a ΔSCF shift in VASP, with a whole core hole, on r²SCAN's structure in a cell of 168 sites, and is positive for a higher binding energy. A small v is a vacancy. This method missed its lab check: r²SCAN's shifts of hosts' atoms were a mean 56% off those measured for the same bonds at surfaces, at interfaces and in films, mostly too large at charged defects and too small at neutral ones, and its shifts of guests were 89% off. That of Si–H in silicon had the wrong sign, and no metal's line was checked."], "members": [{"member": "Al_B–O_N(+1)", "note": "The O has 2 B at 1.45 Å and 1 Al at 1.79 Å.", "r²SCAN": -1.03, "HSE06": -1.08, "PBEsol": -1.03}, {"member": "Al_B–O_N(-1)", "note": "The O has 2 B at 1.43 Å and 1 Al at 1.91 Å.", "r²SCAN": -3.63, "HSE06": -3.7, "PBEsol": -3.58}, {"member": "B_N–O_N(+1)", "note": "The O has 3 B at 1.46 to 1.52 Å.", "r²SCAN": -0.37, "HSE06": -0.34, "PBEsol": -0.39}, {"member": "B_N–O_N(-1)", "note": "The O has 3 B at 1.44 to 1.59 Å.", "r²SCAN": -2.56, "HSE06": -2.59, "PBEsol": -2.49}, {"member": "Be_B–O_N(0)", "note": "The O has 2 B at 1.44 Å and 1 Be at 1.58 Å.", "r²SCAN": -2.02, "HSE06": -2.07, "PBEsol": -1.98}, {"member": "C_B–O_N(0)", "note": "The O has 2 B at 1.39 Å.", "r²SCAN": -4.18, "HSE06": -4.28, "PBEsol": -4.08}, {"member": "C_N–O_N(0)", "note": "The O has 3 B at 1.45 to 1.54 Å.", "r²SCAN": -1.43, "HSE06": -1.45, "PBEsol": -1.38}, {"member": "Mg_B–O_N(0)", "note": "The O has 2 B at 1.41 Å and 1 Mg at 1.92 Å.", "r²SCAN": -2.91, "HSE06": -2.98, "PBEsol": -2.86}, {"member": "N_B–O_N(+1)", "note": "The O has 2 B at 1.38 Å.", "r²SCAN": -3.21, "HSE06": -3.28, "PBEsol": -3.13}, {"member": "N_B–O_N(-1)", "note": "The O has 2 B at 1.37 Å.", "r²SCAN": -5.06, "HSE06": -5.17, "PBEsol": -4.92}, {"member": "O_N–H_i(0)", "note": "The O has 3 B at 1.43 to 1.72 Å.", "r²SCAN": -2.51, "HSE06": -2.56, "PBEsol": -2.42}, {"member": "O_N–O_N(0), its first O", "note": "The O has 2 B at 1.36 to 1.40 Å.", "r²SCAN": -4.19, "HSE06": -4.27, "PBEsol": -4.09}, {"member": "O_N–O_N(0), its second O", "note": "The O has 2 B at 1.38 Å.", "r²SCAN": -3.76, "HSE06": -3.85, "PBEsol": -3.68}, {"member": "O_N–Si_B(-2)", "note": "The O has 2 B at 1.35 to 1.52 Å.", "r²SCAN": -7.05, "HSE06": -7.17, "PBEsol": -6.83}, {"member": "O_N–Si_B(0)", "note": "The O has 2 B at 1.44 Å and 1 Si at 1.91 Å.", "r²SCAN": -2.64, "HSE06": -2.72, "PBEsol": -2.59}, {"member": "O_N–v_B(-2)", "note": "The O has 2 B at 1.37 Å.", "r²SCAN": -5.4, "HSE06": -5.49, "PBEsol": -5.29}], "agreement": {"margin": 0.1, "all methods": {"on_each_member's_sign": {"agree": 16, "disagree": 0}, "on_each_pair's_order": {"agree": 116, "disagree": 0, "too_close_to_tell": 4}}, "HSE06 against r²SCAN": {"on_each_member's_sign": {"agree": 16, "disagree": 0}, "on_each_pair's_order": {"agree": 117, "disagree": 0, "too_close_to_tell": 3}, "mean_difference": -0.0656, "mean_absolute_difference_as_percent_of_the_mean_size": 2.1, "mean_absolute_difference_in_changes_between_members_as_percent_of_their_mean_size": 2.1}, "PBEsol against r²SCAN": {"on_each_member's_sign": {"agree": 16, "disagree": 0}, "on_each_pair's_order": {"agree": 116, "disagree": 0, "too_close_to_tell": 4}, "mean_difference": 0.0756, "mean_absolute_difference_as_percent_of_the_mean_size": 2.4, "mean_absolute_difference_in_changes_between_members_as_percent_of_their_mean_size": 3.1}}}]}